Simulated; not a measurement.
{"series": "Adsorption of the disubstituted silanes, SiH2X2, on fluorinated β-Ga₂O₃(010), with 2.9 terminal F and 8.7 bridging F per nm²", "what_changes": "the group X", "about": "These values are gathered from the members' own records, and the series may have further members that aren't given here. A pair of members is compared in the methods that have both. The methods disagree on it if two put it in opposite orders, each by more than any stated margin, and it's otherwise too close to tell if one is within that margin. Signs are counted likewise. A percentage is null where the mean size is within the margin. Agreement between methods doesn't show that they're right.", "quantities": [{"quantity": "adsorption energy, in eV", "methods_and_checks": ["Plane-wave PAW DFT, with one adsorbate in a periodic slab's cell. A learned potential proposed the poses, r²SCAN+rVV10 relaxed the best, and the other functionals took its lowest structure, which they relaxed again on metals and left as it was elsewhere, so another form may be lower in them. Each value is for the lowest structure found in which the adsorbate stays whole, counted from the clean slab and the free adsorbate, and is negative for binding. A member that reacted in every start, or in effect in its lowest structure, is missing. Reactions weren't searched for and no barrier was calculated, so a member with no remark on a lower product may be only metastable too. Members can also differ in their cell, as each one's coverage shows, and unlike surfaces in their slab's thickness and in how fully they're ended."], "members": [{"member": "SiH2Cl2", "note": "0.7 per nm²; Si bonded to the surface's F at 1.83 Å; counted from a metastable form of the clean slab; the search also met a lower product of a reaction, at -1.74 eV in r²SCAN+rVV10; its class is unchecked against measurements", "r²SCAN+rVV10": -0.9, "rev-vdW-DF2": -0.64, "RPBE-D3": -0.29, "HSE06-D3": -0.82, "ωB97M-V": -0.84}, {"member": "SiH2I2", "note": "0.7 per nm²; I bonded to the surface's Ga at 2.87 Å; counted from a metastable form of the clean slab; the search also met a lower product of a reaction, at -1.98 eV in r²SCAN+rVV10; its class is unchecked against measurements", "r²SCAN+rVV10": -1.12, "rev-vdW-DF2": -0.93, "RPBE-D3": -0.72, "HSE06-D3": -1.17, "ωB97M-V": -1.09}, {"member": "SiH2(NEt2)2", "note": "0.5 per nm²; Si bonded to the surface's F at 1.78 Å; counted from a metastable form of the clean slab; its class is unchecked against measurements", "r²SCAN+rVV10": -2.37, "rev-vdW-DF2": -1.89, "RPBE-D3": -1.56, "HSE06-D3": -2.13, "ωB97M-V": -2.39}, {"member": "SiH2(NHtBu)2", "note": "0.5 per nm²; N bonded to the surface's Ga at 2.00 Å, hydrogen-bonded, with 1 Ga–F bond of the slab opened; counted from a metastable form of the clean slab; the search also met a lower product of a reaction, at -3.22 eV in r²SCAN+rVV10; its class is unchecked against measurements", "r²SCAN+rVV10": -2.43, "rev-vdW-DF2": -2.03, "RPBE-D3": -1.77, "HSE06-D3": -2.31, "ωB97M-V": -2.4}], "agreement": {"margin": 0.05, "all methods": {"on_each_member's_sign": {"agree": 4, "disagree": 0}, "on_each_pair's_order": {"agree": 5, "disagree": 0, "too_close_to_tell": 1}}, "rev-vdW-DF2 against r²SCAN+rVV10": {"on_each_member's_sign": {"agree": 4, "disagree": 0}, "on_each_pair's_order": {"agree": 6, "disagree": 0}, "mean_difference": 0.333, "mean_absolute_difference_as_percent_of_the_mean_size": 19.5, "mean_absolute_difference_in_changes_between_members_as_percent_of_their_mean_size": 17.3}, "RPBE-D3 against r²SCAN+rVV10": {"on_each_member's_sign": {"agree": 4, "disagree": 0}, "on_each_pair's_order": {"agree": 6, "disagree": 0}, "mean_difference": 0.62, "mean_absolute_difference_as_percent_of_the_mean_size": 36.4, "mean_absolute_difference_in_changes_between_members_as_percent_of_their_mean_size": 21.9}, "HSE06-D3 against r²SCAN+rVV10": {"on_each_member's_sign": {"agree": 4, "disagree": 0}, "on_each_pair's_order": {"agree": 6, "disagree": 0}, "mean_difference": 0.0975, "mean_absolute_difference_as_percent_of_the_mean_size": 7.2, "mean_absolute_difference_in_changes_between_members_as_percent_of_their_mean_size": 15.6}, "ωB97M-V against r²SCAN+rVV10": {"on_each_member's_sign": {"agree": 4, "disagree": 0}, "on_each_pair's_order": {"agree": 5, "disagree": 0, "too_close_to_tell": 1}, "mean_difference": 0.025, "mean_absolute_difference_as_percent_of_the_mean_size": 2.1, "mean_absolute_difference_in_changes_between_members_as_percent_of_their_mean_size": 4.1}}}]}